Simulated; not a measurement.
{"material": "P6₃/mmc Pt₂Si₃(0001) on C2/m Al₂O₃(100)", "family": "metals on semiconductors and insulators", "design": {"substrate": "Al2O3 C2/m", "film": "Pt2Si3", "fit": 1}, "method": "One abrupt interface between two stoichiometric slabs in vacuum, at 0 K, with the film strained to the substrate. Indices are on the axes of each space group's standard setting. Each crystal was relaxed beforehand in r²SCAN+rVV10 in VASP. The learned potential PET-MAD ranked its faces and endings, and with D3 chose the arrangement, and but for magnetic metals and some other magnets set the film's thinning and inner displacements and each slab's far face, which DFT holds as they are. r²SCAN+rVV10 in our DFT code (PAW, 480 eV, dipole correction) relaxed up to 6 Å on each side of the interface, and the same atoms of each slab alone, for up to three pairs of endings. The values are those of the pair with the highest work of separation less the cost of its two cuts, which is the potential's less what the bare slabs gain in DFT. Band edges are those of the unstrained bulk crystals in HSE06, plus any spin–orbit shift from r²SCAN in VASP, lined up by the atoms' potentials in each slab's middle, and followed to the interface along any field there.", "check_against_measurements": {"summary": "The barriers were compared with published measurements on 249 pairs, whatever face was measured and with a pair's two barriers related by its measured gap, and were 0.45 eV off for electrons and 0.53 for holes (root mean square), with the largest misses on wide gaps. Their differences between two substrates under one metal beat predicting none, though for electrons only narrowly without the gaps of over 5 eV, but those between two metals on one substrate didn't: they were 0.44 eV off against 0.38, though 70% of those measured at 0.2 eV or more had the right sign. The works were compared with those of 62 pairs, mostly from liquid drops on ceramics or glass and then raised by 28% (the median by which the solid metals' calculated surface energies exceed their liquids' measured surface tensions), and were 0.76 J/m² too high on average, most of all on nitrides, SiC and diamond, and their differences were worse than predicting none (1.04 against 0.54 J/m²). The dipole is unchecked. Where two metals' barriers were calculated to differ by 0.65 eV or more, the measured difference was typically a third of that, so a ranking of metals is the calculation's, and may not hold in real contacts. The 25 electron barriers that were calculated at 0.6 eV or less, with 1.5 eV or more for holes, were 0.5 eV too low on average. About a fifth of the library was added after this comparison: most of its magnets, ordered alloys and semimetals, every crystal of over 24 atoms, and those with Pr, Nd or a noble gas. Eleven electron barriers with those metals, seven of them Cr's, were then 0.77 eV off, or 0.43 without Cr on BN, which was 2.2 eV too low. Three more were stopped unfinished.", "properties": {"electron barrier": {"bar": "missed, with an error in a change of substrate of 0.63 eV, against a bar of 0.40 and 1.31 for predicting no change", "least_change_taken_as_resolved": "0.65 eV"}, "hole barrier": {"bar": "missed, with an error in a change of substrate of 0.80 eV, against a bar of 0.40 and 1.71 for predicting no change", "least_change_taken_as_resolved": "0.8 eV"}}, "failed": {"a barrier's change between two metals on one substrate": "an error of 0.44 eV, against a bar of 0.40 and 0.38 for predicting no change", "work of separation": "an error in a change of 1.04 J/m², against a bar of 0.45 and 0.54 for predicting no change"}}, "known_limit": "Against measurements of liquid metals on crystals with a gap, this method's works of separation did worse than predicting no change. They are those of ideal, clean faces, and can be many times the measured ones, above all on diamond, SiC and nitrides. Our DFT code often warns that a k-mesh, which is shifted off Γ, lacks the crystal's symmetry. For 107 bulk crystals with that warning, the HSE06 gaps were within 0.1 eV of VASP's. Its effect on the slabs is untested.", "warnings": ["Nothing tests how far the two crystals would react in time, or whether this interface could be grown. Other faces, endings or oxygen contents can give very different values."], "substrate": {"formula": "Al2O3", "space_group": "C2/m", "lattice_lengths_A": [11.754, 2.903, 5.61], "face": "(100)", "cells_in_the_ending": 1, "outer_planes_before_relaxing": "AlO₂, Al at 0.9 Å, O₂ at 2.0 Å", "on_the_relaxed_bare_face": "each element's outermost atom lies at a depth of 0.0 Å for O and 0.3 Å for Al", "hse06_gap_eV": 6.64, "r2scan_rvv10_gap_without_spin_orbit_coupling_eV": 5.57, "spin_orbit_coupling_included": false, "bare_ionisation_energy_eV": 7.94, "bare_electron_affinity_eV": 1.3}, "film": {"formula": "Pt2Si3", "space_group": "P6_3/mmc", "lattice_lengths_A": [3.903, 3.903, 12.003], "face": "(0001)", "cells_in_the_ending": 1, "outer_planes_before_relaxing": "Pt, Si at 0.9 Å, Si at 2.4 Å", "on_the_relaxed_bare_face": "each element's outermost atom lies at a depth of 0.0 Å for Pt and 0.6 Å for Si", "note": "The lattice lengths are the unstrained crystal's, and the bare levels the strained film's.", "bare_work_function_eV": 4.35}, "fit": "6 cells of Pt₂Si₃(0001) on 5 of Al₂O₃(100), with [11-20] along [02-1], in 81.4 Å² and 260 atoms; the film is strained by +4.1% and −1.1% in the plane and −0.9% along its normal", "values": {"electron_barrier_eV": 2.54, "hole_barrier_eV": 4.09, "work_of_separation_J_per_m2": 0.6, "shortest_distance_across_A": 2.64, "interface_dipole_eV": 0.51}, "standard_errors": {}, "definitions": {"electron_barrier_eV": "The substrate's conduction edge less the Fermi level.", "hole_barrier_eV": "The Fermi level less the substrate's valence edge.", "work_of_separation_J_per_m2": "The energy to part the interface into two relaxed slabs, with the film still strained.", "shortest_distance_across_A": "The shortest distance between an atom of the substrate and one of the film.", "interface_dipole_eV": "How far joining raises the film's levels against the substrate's, from where a common vacuum level puts them."}, "search": ["the learned potential PET-MAD, with D3's dispersion, relaxed 48 placings of 3 pairs of endings, and has a work of separation of 0.56 J/m² for this one", "Al₂O₃ ends, before relaxing and in one cell of its face, in AlO₂, Al at 0.9 Å, O₂ at 2.0 Å", "Pt₂Si₃ ends, before relaxing and in one cell of its face, in Pt, Si at 0.9 Å, Si at 2.4 Å"], "other_endings": ["in the same DFT with Pt₂Si₃ ending in Si, Pt at 0.9 Å, Si at 2.2 Å, which ranks 0.08 J/m² behind: electron barrier 2.26 eV, hole barrier 4.38 eV, dipole +1.07 eV and work of separation 0.45 J/m², with a bare work function of 4.64 eV for Pt₂Si₃ and Si–O nearest across (its joined cell's furthest atom, of Si, moved 0.70 Å; less sure, for a slab that may have changed form)", "in the same DFT with Pt₂Si₃ ending in Si, Pt at 1.4 Å, Si at 2.2 Å, which ranks 0.28 J/m² behind: electron barrier 2.34 eV, hole barrier 4.30 eV, dipole +0.74 eV and work of separation 0.36 J/m², with a bare work function of 4.38 eV for Pt₂Si₃ and Si–O nearest across (its joined cell's furthest atom, of Si, moved 0.68 Å)"], "bonding": "shortest distance across 2.64 Å (Pt–O, the film's atom first); contacts within 1.17 times their covalent radii and 0.7 Å of both atoms' shortest: Pt–Al 1.2 per nm² at 2.97 Å", "structure": {"cell_A": [[-5.806, 5.61, 0.0], [-8.709, -5.61, 0.0], [0.0, 0.0, 48.0]], "symbols": "O O Al Al O O Al Al O O O O Al Al O O Al Al O O O O Al Al O O Al Al O O O O Al Al O O Al Al O O O O Al Al O O Al Al O O O O Al Al O O Al Al O O O O Al Al O O Al Al O O O O Al Al O O Al Al O O O O Al Al O O Al Al O O O O Al Al O O Al Al O O O O Al Al O O Al Al O O O O Al Al O O Al Al O O O O Al Al O O Al Al O O O O Al Al O O Al Al O O O O Al Al O O Al Al O O O O Al Al O O Al Al O O O O Al Al O O Al Al O O O O Al Al O O Al Al O O O O Al Al O O Al Al O O O O Al Al O O Al Al O O Si Pt Si Si Pt Si Pt Si Si Pt Si Pt Si Si Pt Si Pt Si Si Pt Si Pt Si Si Pt Si Pt Si Si Pt Si Pt Si Si Pt Si Pt Si Si Pt Si Pt Si Si Pt Si Pt Si Si Pt Si Pt Si Si Pt Si Pt Si Si Pt", "substrate_atoms": 200, "positions_from_the_learned_potential_A": [[-10.16, 1.14, 7.35], [-4.35, -1.3, 7.38], [-5.81, -0.08, 7.61], [-10.16, 2.72, 8.19], [-5.81, -2.91, 9.21], [-5.8, -0.05, 9.43], [-4.35, -0.09, 10.4], [-5.8, -2.81, 11.09], [-4.35, -1.64, 11.18], [-10.16, 1.45, 11.29], [-5.81, -2.97, 13.03], [-8.71, 0.11, 13.16], [-10.16, 1.28, 13.2], [-5.81, -1.45, 13.97], [-4.35, -1.5, 14.95], [-10.16, 1.41, 15.06], [-11.61, 1.36, 16.04], [-4.35, -1.37, 16.81], [-5.81, -0.2, 16.85], [-8.71, 2.88, 16.98], [-4.35, -1.55, 18.74], [-10.16, 1.53, 18.86], [-5.81, -2.9, 18.91], [-4.35, -0.02, 19.67], [-5.81, -0.07, 20.66], [-5.81, -2.78, 20.76], [-10.16, 2.78, 21.75], [-11.61, 0.05, 22.51], [-10.16, 1.23, 22.56], [-4.35, -1.3, 22.68], [-5.81, -0.13, 24.45], [-8.71, 2.97, 24.56], [-4.35, -1.47, 24.6], [-11.62, 1.41, 25.33], [-10.17, 1.37, 26.32], [-4.35, -1.38, 26.49], [-2.9, -1.41, 27.47], [-10.15, 1.43, 28.14], [-8.7, 2.62, 28.27], [-8.71, 0.18, 28.39], [-7.26, 1.14, 7.35], [-7.26, 4.31, 7.38], [-2.9, -0.08, 7.61], [-7.26, 2.72, 8.19], [-8.71, 2.7, 9.21], [-2.9, -0.05, 9.43], [-1.45, -0.09, 10.4], [-8.71, 2.8, 11.09], [-7.26, 3.97, 11.18], [-7.26, 1.45, 11.29], [-8.71, 2.64, 13.03], [-5.81, 0.11, 13.16], [-7.26, 1.28, 13.2], [-2.9, -1.45, 13.97], [-7.26, 4.11, 14.95], [-7.26, 1.41, 15.06], [-8.71, 1.36, 16.04], [-7.26, 4.23, 16.81], [-2.9, -0.2, 16.85], [-5.81, 2.88, 16.98], [-7.26, 4.06, 18.74], [-7.26, 1.53, 18.86], [-8.71, 2.71, 18.91], [-1.45, -0.02, 19.67], [-2.9, -0.07, 20.66], [-8.71, 2.83, 20.76], [-7.26, 2.78, 21.75], [-8.71, 0.05, 22.51], [-7.26, 1.23, 22.56], [-7.26, 4.31, 22.68], [-2.9, -0.13, 24.45], [-5.8, 2.97, 24.56], [-7.25, 4.14, 24.6], [-8.71, 1.41, 25.33], [-7.26, 1.37, 26.3], [-7.24, 4.23, 26.5], [-5.8, 4.22, 27.5], [-7.24, 1.41, 28.12], [-5.8, 2.64, 28.36], [-5.8, 0.18, 28.3], [-4.35, 1.14, 7.35], [-13.06, -1.3, 7.38], [-5.81, 5.53, 7.61], [-4.35, 2.72, 8.19], [-5.81, 2.7, 9.21], [-5.8, 5.56, 9.43], [-13.06, -0.09, 10.4], [-5.8, 2.8, 11.09], [-4.35, 3.97, 11.18], [-4.35, 1.45, 11.29], [-5.81, 2.64, 13.03], [-2.9, 0.11, 13.16], [-4.35, 1.28, 13.2], [-5.81, 4.16, 13.97], [-4.35, 4.11, 14.95], [-4.35, 1.41, 15.06], [-5.81, 1.36, 16.04], [-13.06, -1.37, 16.81], [-5.81, 5.41, 16.85], [-11.61, -2.73, 16.98], [-4.35, 4.06, 18.74], [-4.35, 1.53, 18.86], [-5.81, 2.71, 18.91], [-13.06, -0.02, 19.67], [-5.81, 5.54, 20.66], [-5.81, 2.83, 20.76], [-4.35, 2.78, 21.75], [-5.81, 0.05, 22.51], [-4.35, 1.23, 22.56], [-13.06, -1.3, 22.68], [-5.8, 5.48, 24.45], [-11.61, -2.63, 24.57], [-4.35, 4.14, 24.6], [-5.8, 1.41, 25.33], [-4.35, 1.37, 26.31], [-13.06, -1.37, 26.51], [-11.61, -1.41, 27.51], [-4.33, 1.38, 28.14], [-2.9, 2.61, 28.29], [-2.88, 0.13, 28.36], [-1.45, 1.14, 7.35], [-10.16, -1.3, 7.38], [-11.61, -0.08, 7.61], [-10.16, -2.89, 8.19], [-2.9, 2.7, 9.21], [-11.61, -0.05, 9.43], [-10.16, -0.09, 10.4], [-2.9, 2.8, 11.09], [-10.16, -1.64, 11.18], [-10.16, -4.16, 11.29], [-2.9, 2.64, 13.03], [-8.71, -5.5, 13.16], [-1.45, 1.28, 13.2], [-11.61, -1.45, 13.97], [-10.16, -1.5, 14.95], [-10.16, -4.2, 15.06], [-2.9, 1.36, 16.04], [-10.16, -1.37, 16.81], [-11.61, -0.2, 16.85], [-8.71, -2.73, 16.98], [-10.16, -1.55, 18.74], [-10.16, -4.08, 18.86], [-2.9, 2.71, 18.91], [-10.16, -0.02, 19.67], [-11.61, -0.07, 20.66], [-11.61, -2.78, 20.76], [-10.16, -2.83, 21.75], [-2.9, 0.05, 22.51], [-1.45, 1.23, 22.56], [-10.16, -1.3, 22.68], [-11.61, -0.12, 24.45], [-8.71, -2.64, 24.57], [-10.16, -1.47, 24.61], [-2.9, 1.41, 25.33], [-1.45, 1.38, 26.31], [-10.16, -1.35, 26.52], [-8.71, -1.39, 27.51], [-1.46, 1.38, 28.14], [-8.73, -2.96, 28.35], [-8.71, -5.42, 28.32], [-7.26, -4.47, 7.35], [-7.26, -1.3, 7.38], [-8.71, -0.08, 7.61], [-7.26, -2.89, 8.19], [-8.71, -2.91, 9.21], [-8.71, -0.05, 9.43], [-7.26, -0.09, 10.4], [-8.71, -2.81, 11.09], [-7.26, -1.64, 11.18], [-7.26, -4.16, 11.29], [-8.71, -2.97, 13.03], [-11.61, 0.11, 13.16], [-7.26, -4.33, 13.2], [-8.71, -1.45, 13.97], [-7.26, -1.5, 14.95], [-7.26, -4.2, 15.06], [-8.71, -4.25, 16.04], [-7.26, -1.37, 16.81], [-8.71, -0.2, 16.85], [-5.81, -2.73, 16.98], [-7.26, -1.55, 18.74], [-7.26, -4.08, 18.86], [-8.71, -2.9, 18.91], [-7.26, -0.02, 19.67], [-8.71, -0.07, 20.66], [-8.71, -2.78, 20.76], [-7.26, -2.83, 21.75], [-8.71, -5.56, 22.51], [-7.26, -4.38, 22.56], [-7.26, -1.3, 22.68], [-8.71, -0.13, 24.45], [-5.81, -2.64, 24.56], [-7.26, -1.47, 24.6], [-8.7, -4.2, 25.34], [-7.25, -4.22, 26.33], [-7.27, -1.38, 26.51], [-5.8, -1.38, 27.48], [-7.28, -4.2, 28.16], [-5.8, -2.95, 28.36], [-11.63, 0.17, 28.4], [-10.26, 1.42, 40.65], [-11.93, -0.14, 39.89], [-9.73, -0.77, 39.0], [-11.93, -0.14, 37.4], [-9.72, -0.77, 36.6], [-10.51, 1.43, 35.39], [-10.31, -0.63, 33.9], [-12.45, 0.07, 33.16], [-10.14, -0.82, 31.48], [-12.24, 0.15, 30.83], [-8.33, -5.13, 40.65], [-7.09, 4.53, 39.89], [-4.89, 3.91, 39.0], [-7.09, 4.53, 37.4], [-4.88, 3.9, 36.6], [-8.55, -5.09, 35.49], [-5.55, 4.23, 33.89], [-1.92, -0.76, 33.19], [-5.43, 4.41, 31.45], [-1.89, -0.56, 30.89], [-3.49, -0.45, 40.65], [-5.16, -2.01, 39.89], [-8.76, 2.97, 39.0], [-5.15, -2.01, 37.4], [-8.76, 2.97, 36.6], [-3.74, -0.44, 35.45], [-9.29, 3.15, 33.91], [-5.69, -1.93, 33.17], [-9.11, 3.19, 31.46], [-5.61, -2.13, 30.85], [-7.36, -1.39, 40.65], [-9.03, -2.95, 39.89], [-6.82, -3.57, 39.0], [-9.02, -2.95, 37.4], [-6.82, -3.58, 36.6], [-7.61, -1.38, 35.45], [-7.48, -3.4, 33.92], [-9.71, -2.89, 33.23], [-7.47, -3.42, 31.53], [-9.71, -3.08, 30.9], [-11.23, -2.32, 40.65], [-4.19, 1.73, 39.89], [-1.99, 1.1, 39.0], [-4.18, 1.73, 37.4], [-1.98, 1.1, 36.6], [-11.48, -2.3, 35.45], [-2.87, 1.34, 33.9], [-5.02, 2.01, 33.15], [-3.05, 1.44, 31.46], [-5.26, 2.09, 30.83], [-6.39, 2.35, 40.65], [-8.06, 0.79, 39.89], [-5.86, 0.17, 39.0], [-8.06, 0.79, 37.4], [-5.85, 0.16, 36.6], [-6.67, 2.39, 35.34], [-6.48, 0.27, 33.89], [-8.64, 0.96, 33.15], [-6.41, 0.05, 31.43], [-8.59, 0.88, 30.84]], "relaxed_positions_A": [[-10.16, 1.14, 7.35], [-4.35, -1.3, 7.38], [-5.81, -0.08, 7.61], [-10.16, 2.72, 8.19], [-5.81, -2.91, 9.21], [-5.8, -0.05, 9.43], [-4.35, -0.09, 10.4], [-5.8, -2.81, 11.09], [-4.35, -1.64, 11.18], [-10.16, 1.45, 11.29], [-5.81, -2.97, 13.03], [-8.71, 0.11, 13.16], [-10.16, 1.28, 13.2], [-5.81, -1.45, 13.97], [-4.35, -1.5, 14.95], [-10.16, 1.41, 15.06], [-11.61, 1.36, 16.04], [-4.35, -1.37, 16.81], [-5.81, -0.2, 16.85], [-8.71, 2.88, 16.98], [-4.35, -1.55, 18.74], [-10.16, 1.53, 18.86], [-5.81, -2.9, 18.91], [-4.35, -0.02, 19.67], [-5.81, -0.07, 20.66], [-5.81, -2.78, 20.76], [-10.16, 2.78, 21.75], [-11.61, 0.05, 22.51], [-10.16, 1.23, 22.56], [-4.35, -1.3, 22.68], [-5.81, -0.13, 24.44], [-8.71, 2.97, 24.55], [-4.36, -1.47, 24.62], [-11.62, 1.41, 25.35], [-10.17, 1.37, 26.32], [-4.36, -1.38, 26.48], [-2.9, -1.41, 27.48], [-10.16, 1.42, 28.15], [-8.7, 2.63, 28.27], [-8.71, 0.19, 28.38], [-7.26, 1.14, 7.35], [-7.26, 4.31, 7.38], [-2.9, -0.08, 7.61], [-7.26, 2.72, 8.19], [-8.71, 2.7, 9.21], [-2.9, -0.05, 9.43], [-1.45, -0.09, 10.4], [-8.71, 2.8, 11.09], [-7.26, 3.97, 11.18], [-7.26, 1.45, 11.29], [-8.71, 2.64, 13.03], [-5.81, 0.11, 13.16], [-7.26, 1.28, 13.2], [-2.9, -1.45, 13.97], [-7.26, 4.11, 14.95], [-7.26, 1.41, 15.06], [-8.71, 1.36, 16.04], [-7.26, 4.23, 16.81], [-2.9, -0.2, 16.85], [-5.81, 2.88, 16.98], [-7.26, 4.06, 18.74], [-7.26, 1.53, 18.86], [-8.71, 2.71, 18.91], [-1.45, -0.02, 19.67], [-2.9, -0.07, 20.66], [-8.71, 2.83, 20.76], [-7.26, 2.78, 21.75], [-8.71, 0.05, 22.51], [-7.26, 1.23, 22.56], [-7.26, 4.31, 22.68], [-2.9, -0.13, 24.44], [-5.8, 2.97, 24.55], [-7.25, 4.13, 24.62], [-8.71, 1.41, 25.35], [-7.26, 1.37, 26.3], [-7.25, 4.23, 26.49], [-5.8, 4.22, 27.51], [-7.24, 1.41, 28.13], [-5.79, 2.63, 28.32], [-5.81, 0.18, 28.3], [-4.35, 1.14, 7.35], [-13.06, -1.3, 7.38], [-5.81, 5.53, 7.61], [-4.35, 2.72, 8.19], [-5.81, 2.7, 9.21], [-5.8, 5.56, 9.43], [-13.06, -0.09, 10.4], [-5.8, 2.8, 11.09], [-4.35, 3.97, 11.18], [-4.35, 1.45, 11.29], [-5.81, 2.64, 13.03], [-2.9, 0.11, 13.16], [-4.35, 1.28, 13.2], [-5.81, 4.16, 13.97], [-4.35, 4.11, 14.95], [-4.35, 1.41, 15.06], [-5.81, 1.36, 16.04], [-13.06, -1.37, 16.81], [-5.81, 5.41, 16.85], [-11.61, -2.73, 16.98], [-4.35, 4.06, 18.74], [-4.35, 1.53, 18.86], [-5.81, 2.71, 18.91], [-13.06, -0.02, 19.67], [-5.81, 5.54, 20.66], [-5.81, 2.83, 20.76], [-4.35, 2.78, 21.75], [-5.81, 0.05, 22.51], [-4.35, 1.23, 22.56], [-13.06, -1.3, 22.68], [-5.8, 5.49, 24.44], [-11.61, -2.64, 24.56], [-4.35, 4.14, 24.63], [-5.8, 1.41, 25.34], [-4.35, 1.37, 26.31], [-13.06, -1.37, 26.5], [-11.61, -1.4, 27.51], [-4.34, 1.38, 28.14], [-2.9, 2.61, 28.29], [-2.89, 0.15, 28.34], [-1.45, 1.14, 7.35], [-10.16, -1.3, 7.38], [-11.61, -0.08, 7.61], [-10.16, -2.89, 8.19], [-2.9, 2.7, 9.21], [-11.61, -0.05, 9.43], [-10.16, -0.09, 10.4], [-2.9, 2.8, 11.09], [-10.16, -1.64, 11.18], [-10.16, -4.16, 11.29], [-2.9, 2.64, 13.03], [-8.71, -5.5, 13.16], [-1.45, 1.28, 13.2], [-11.61, -1.45, 13.97], [-10.16, -1.5, 14.95], [-10.16, -4.2, 15.06], [-2.9, 1.36, 16.04], [-10.16, -1.37, 16.81], [-11.61, -0.2, 16.85], [-8.71, -2.73, 16.98], [-10.16, -1.55, 18.74], [-10.16, -4.08, 18.86], [-2.9, 2.71, 18.91], [-10.16, -0.02, 19.67], [-11.61, -0.07, 20.66], [-11.61, -2.78, 20.76], [-10.16, -2.83, 21.75], [-2.9, 0.05, 22.51], [-1.45, 1.23, 22.56], [-10.16, -1.3, 22.68], [-11.61, -0.12, 24.44], [-8.71, -2.64, 24.55], [-10.16, -1.47, 24.63], [-2.9, 1.41, 25.34], [-1.45, 1.38, 26.31], [-10.16, -1.36, 26.51], [-8.71, -1.39, 27.53], [-1.46, 1.39, 28.14], [-8.73, -2.96, 28.36], [-8.71, -5.42, 28.32], [-7.26, -4.47, 7.35], [-7.26, -1.3, 7.38], [-8.71, -0.08, 7.61], [-7.26, -2.89, 8.19], [-8.71, -2.91, 9.21], [-8.71, -0.05, 9.43], [-7.26, -0.09, 10.4], [-8.71, -2.81, 11.09], [-7.26, -1.64, 11.18], [-7.26, -4.16, 11.29], [-8.71, -2.97, 13.03], [-11.61, 0.11, 13.16], [-7.26, -4.33, 13.2], [-8.71, -1.45, 13.97], [-7.26, -1.5, 14.95], [-7.26, -4.2, 15.06], [-8.71, -4.25, 16.04], [-7.26, -1.37, 16.81], [-8.71, -0.2, 16.85], [-5.81, -2.73, 16.98], [-7.26, -1.55, 18.74], [-7.26, -4.08, 18.86], [-8.71, -2.9, 18.91], [-7.26, -0.02, 19.67], [-8.71, -0.07, 20.66], [-8.71, -2.78, 20.76], [-7.26, -2.83, 21.75], [-8.71, -5.56, 22.51], [-7.26, -4.38, 22.56], [-7.26, -1.3, 22.68], [-8.71, -0.12, 24.44], [-5.81, -2.64, 24.55], [-7.26, -1.47, 24.63], [-8.7, -4.2, 25.35], [-7.26, -4.22, 26.33], [-7.27, -1.38, 26.51], [-5.81, -1.39, 27.49], [-7.28, -4.2, 28.17], [-5.8, -2.96, 28.34], [-11.62, 0.18, 28.38], [-10.31, 1.37, 40.73], [-11.97, -0.19, 39.98], [-9.77, -0.82, 39.08], [-11.97, -0.19, 37.48], [-9.77, -0.82, 36.68], [-10.55, 1.41, 35.51], [-10.35, -0.57, 34.01], [-12.52, 0.05, 33.26], [-10.28, -0.69, 31.6], [-12.46, 0.02, 30.92], [-8.37, -5.18, 40.73], [-7.14, 4.48, 39.98], [-4.93, 3.86, 39.08], [-7.13, 4.48, 37.48], [-4.93, 3.86, 36.68], [-8.6, -5.11, 35.55], [-5.59, 4.19, 34.0], [-1.95, -0.8, 33.26], [-5.61, 4.28, 31.56], [-2.03, -0.74, 30.93], [-3.53, -0.5, 40.73], [-5.2, -2.06, 39.98], [-8.8, 2.92, 39.08], [-5.2, -2.06, 37.48], [-8.8, 2.92, 36.68], [-3.78, -0.44, 35.48], [-9.32, 3.13, 33.99], [-5.69, -1.85, 33.26], [-9.23, 3.04, 31.54], [-5.66, -1.96, 30.94], [-7.4, -1.44, 40.73], [-9.07, -3.0, 39.98], [-6.87, -3.62, 39.08], [-9.07, -3.0, 37.48], [-6.86, -3.62, 36.68], [-7.65, -1.39, 35.52], [-7.44, -3.37, 34.01], [-9.63, -2.77, 33.27], [-7.37, -3.45, 31.6], [-9.59, -2.85, 30.93], [-11.27, -2.37, 40.73], [-4.23, 1.68, 39.98], [-2.03, 1.05, 39.08], [-4.23, 1.68, 37.48], [-2.02, 1.05, 36.68], [-11.51, -2.31, 35.54], [-2.69, 1.37, 34.0], [-4.86, 2.0, 33.29], [-2.76, 1.43, 31.56], [-4.98, 2.08, 30.96], [-6.44, 2.3, 40.73], [-8.1, 0.74, 39.98], [-5.9, 0.12, 39.08], [-8.1, 0.74, 37.48], [-5.9, 0.12, 36.68], [-6.7, 2.38, 35.46], [-6.43, 0.33, 34.0], [-8.61, 0.94, 33.25], [-6.35, 0.23, 31.55], [-8.58, 0.83, 30.93]], "largest_force_eV_per_A": 0.076}, "run_times": ["structure search with the learned potential PET-MAD and D3 (260 atoms): 905 s on 16 vCPUs (AMD EPYC).", "r²SCAN+rVV10 potentials and edges of a bulk crystal in our DFT code (10 atoms): 5 s on 16 vCPUs (Intel Xeon).", "HSE06 band edges of a bulk crystal in our DFT code (10 atoms): 27 s on 16 vCPUs (Intel Xeon).", "r²SCAN+rVV10 relaxation of a slab in our DFT code, 7 runs (60 to 260 atoms): 25 to 1,288 s each on 16 vCPUs (AMD EPYC, Intel Xeon).", "r²SCAN+rVV10 single point of a slab in our DFT code, 7 runs (60 to 260 atoms): 39 to 1,122 s each on 16 vCPUs (AMD EPYC, Intel Xeon)."]}